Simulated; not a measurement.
{"property": "nucleation of a metal on a surface: a small cluster, flat against heaped", "metal": "Al", "atoms": 5, "substrate": "bare WC(0001), ending in W", "series": ["Al clusters on bare WC(0001), ending in W, by the number of atoms", "Clusters of 5 atoms on bare WC(0001), ending in W, by the metal", "Clusters of 5 Al atoms, by the substrate"], "slab": "The slab was cut from the bulk crystal, with 7 atomic layers, and W outermost on both sides. The lowest 3 are held at the bulk's places. Its cell has 84 atoms.", "method": "Plane-wave PAW DFT, with a dipole correction, a 3×3 k-mesh and 0.15 eV of Gaussian smearing, from which the energies are extrapolated to none. r²SCAN+rVV10 (cutoff 450 eV) chose the structures. RPBE (420 eV) and PBEsol (420 eV) relaxed those again wherever they give a value, with no wider search. All are on r²SCAN+rVV10's lattice. In the DFT code each final energy had a search for lower electronic states with collinear spins, which doesn't try every magnetic order. There is no spin–orbit, zero-point or thermal term, and no vibrations were calculated. The free atom is in each method's lowest state, which needn't be the real atom's.", "search": "The learned potentials PET-MAD-S v1.6.0 and PET-OMat-S v1.0.0 (with D3) and a third one relaxed 470 random, grown and altered starts, and any that split or came within 4.3 Å of its periodic image was dropped. r²SCAN+rVV10 at 450 eV on a 2×2 k-mesh shifted off Γ began to relax 15 of their low structures, and went on with 6, of which 4 had the full settings. A potential also chose some of the relaxations' steps, but every structure here ends on DFT's own forces (at most 0.06 eV/Å, or 0.08 in the other relaxed methods). PBEsol's values for the lone adatom are from another structure, which another search had chosen, and which is 0.10 eV lower in that method. RPBE's values for the lone adatom are from another structure, which another search had chosen, and which is 0.11 eV lower in that method. The lone adatom was relaxed from a structure that another search had found.", "definitions": "A cluster is heaped if an atom sits on top of others, or stands over 1.2 Å above one and clearly further from the slab, so an upright one counts. Any other is called flat, and can be tilted, puckered or even three-dimensional. Either may be a saddle. One under which a bond of the slab has parted counts apart, as reacted. Reactions, alloying and defects weren't searched for. But for their difference, the energies are of the lower of flat and heaped, and a positive binding is a gain.", "known_errors": "This method missed our own marks against measurements. In r²SCAN+rVV10, dimers' binding on metals had a median error of 47% (0.09 eV; always guessing the measured median gives 34%), too strong in 6 of 14, with the right sign in 10 of 11 changes over 0.1 eV. Lone atoms' binding, nearly all on metals, had a median error of 26% (0.53 eV; always guessing the measured median gives 15%), too strong in 21 of 26, with the right sign in 48 of 62 changes over 0.1 eV. Whether the flat cluster of six is the lower gave the observed wetting in 50 of 59 pairs, and wrongly said 'wets' in 9 and 'does not wet' in 0, while guessing that metals alone are wetted gets 50. No nitride, silica or passivated face was among these. A search of twice the effort from another seed, on 25 random pairs of this sort, ended over 0.1 eV lower for 8 of 129 structures and as much higher for 1 (by at most 1.2 eV, or 11% of that one's binding against free atoms). It found 6 forms that the first hadn't, and missed 3. With a denser mesh (and a metal one layer thicker) or a wider sheet, the binding per atom of 12 clusters of four against free atoms moved by at most 0.09 eV (2%). Heaped less flat moved by at most 0.11 eV (10% of its mean size), but for one case whose new search missed the lowest heap, by 2.0 eV.", "doubts": ["Some of these results are doubtful; see the notes after them."], "energies_eV": {"binding per atom, against lone adatoms": {"r²SCAN+rVV10": 0.93, "RPBE": 0.9, "PBEsol": 0.99}, "binding of the last atom, against a lone adatom": {"r²SCAN+rVV10": 1.18, "RPBE": 1.24, "PBEsol": 1.35}, "energy per atom over the bulk metal": {"r²SCAN+rVV10": -0.65, "RPBE": -0.52, "PBEsol": -0.62}, "binding per atom, against free atoms": {"r²SCAN+rVV10": 4.39, "RPBE": 3.68, "PBEsol": 4.42}, "binding against two clusters, of 3 and 2 atoms": {"r²SCAN+rVV10": 1.31, "RPBE": 1.29, "PBEsol": 1.39}}, "agreement_on_the_sign": {"binding per atom, against lone adatoms": "all 3 methods agree"}, "forms_not_found": {"heaped": "Of the heaped structures that r²SCAN+rVV10 followed, 3 became flat and 1 came too near its periodic image."}, "structures_in_r²SCAN+rVV10": {"surface_cell_ang": [[10.07, 0.0], [-5.04, 8.72]], "flat": {"shape": "planar", "raised_atoms": 0, "distances_between_neighbours_ang": [2.62, 2.62, 2.68, 2.69, 2.69, 2.85, 2.85], "each_atom's_nearest_in_the_slab_ang": ["W 2.76, W 2.76, W 2.79", "W 2.64, W 2.66, W 2.94", "W 2.75, W 2.76, W 2.78", "W 2.76, W 2.77, W 2.77", "W 2.64, W 2.66, W 2.94"], "heights_over_the_clean_slab's_highest_atom_but_H_ang": [2.18, 2.15, 2.18, 2.2, 2.15], "largest_move_of_a_slab_atom_but_H_ang": 0.07, "bader_charge_e": 1.93, "atoms'_Hirshfeld_moments_muB": [0.0, 0.0, 0.0, 0.0, 0.0], "moment_of_the_cell_muB": 0.0, "work_function_eV": 4.28, "binding_within_the_cluster_lifted_off_and_frozen_eV": 9.05, "binding_of_that_frozen_cluster_to_the_slab_eV": 12.9, "distance_to_its_periodic_image_ang": 5.5, "atoms_from_its_middle_ang": ["Al -0.44 1.93 0.01", "Al -2.72 0.51 -0.02", "Al 1.89 0.58 0.01", "Al -0.53 -0.92 0.03", "Al 1.81 -2.10 -0.02"], "nearest_slab_atoms_ang": ["W -2.22 2.01 -2.13", "W 2.85 -0.91 -2.13", "W -2.25 -1.01 -2.15", "W 0.24 -2.45 -2.15", "W 2.83 2.01 -2.15", "W 0.32 3.46 -2.15", "W 0.26 0.46 -2.23", "W 2.83 -3.85 -2.15", "W -4.75 0.53 -2.15"]}}, "lone_adatom": {"binding_against_the_free_atom_eV": {"r²SCAN+rVV10": 3.46, "RPBE": 2.78, "PBEsol": 3.44}, "in_r²SCAN+rVV10": {"each_atom's_nearest_in_the_slab_ang": ["W 2.60, W 2.60"], "heights_over_the_clean_slab's_highest_atom_but_H_ang": [2.1], "largest_move_of_a_slab_atom_but_H_ang": 0.07, "bader_charge_e": 0.61, "atoms'_Hirshfeld_moments_muB": [0.8], "moment_of_the_cell_muB": 2.0, "work_function_eV": 4.75}}, "free_atom's_unpaired_electrons": {"r²SCAN+rVV10": 1.0, "RPBE": 1.0, "PBEsol": 1.0}, "bulk_metal_cohesive_energy_eV": {"r²SCAN+rVV10": 3.74, "RPBE": 3.16, "PBEsol": 3.81}, "clean_slab_in_r²SCAN+rVV10": {"work_function_eV": 5.18}, "other_runs": "Those of the lone adatom, the clean slab and the other references are in this pair's record of two atoms, and each smaller cluster's in its own.", "notes_on_the_results": {"doubts": ["With 4 and 5 Al a learned potential gave a lower structure that came too near its periodic image, such as an endless chain, so a larger cell may hold a lower and longer shape."]}, "run_times": ["relaxations with a learned potential, and not DFT, 4 runs (89 atoms): 1 to 27 s each on one shared H100.", "search for a cluster's structures on the learned potential PET-MAD-S v1.6.0 (89 atoms): 627 s on 8 vCPUs (AMD EPYC).", "search for a cluster's structures on the learned potential PET-OMat-S v1.0.0 (89 atoms): 392 s on 8 vCPUs (Intel Xeon).", "r²SCAN+rVV10 points of a first look at a cluster, in the DFT code, 4 runs (89 atoms): 55 to 114 s each on 8 vCPUs (AMD EPYC, AMD EPYC 9755, Intel Xeon).", "r²SCAN+rVV10 points of a first look at a cluster (first steps chosen on PET-MAD-S v1.6.0, corrected to them), in the DFT code, 6 runs (89 atoms): 71 to 156 s each on 8 vCPUs (AMD EPYC, AMD EPYC 9755).", "r²SCAN+rVV10 points of a first look at a cluster (first steps chosen on PET-OMat-S v1.0.0, corrected to them), in the DFT code, 5 runs (89 atoms): 67 to 80 s each on 8 vCPUs (AMD EPYC, AMD EPYC 9755, Intel Xeon).", "r²SCAN+rVV10 points that relax a cluster (first steps chosen on PET-OMat-S v1.0.0, corrected to them), in the DFT code, 2 runs (89 atoms): 261 to 598 s each on 8 vCPUs (AMD EPYC 9755, Intel Xeon).", "r²SCAN+rVV10 points that relax a cluster (first steps chosen on PET-MAD-S v1.6.0, corrected to them), in the DFT code (89 atoms): 469 s on 8 vCPUs (AMD EPYC).", "r²SCAN+rVV10 points that relax a cluster, with the search for lower states (first steps chosen on PET-OMat-S v1.0.0, corrected to them), in the DFT code, 2 runs (89 atoms): 617 to 1,447 s each on 16 vCPUs (AMD EPYC 9755, Intel Xeon 6975P-C).", "r²SCAN+rVV10 points that relax a cluster, with the search for lower states (first steps chosen on PET-MAD-S v1.6.0, corrected to them), in the DFT code (89 atoms): 738 s on 16 vCPUs (Intel Xeon).", "r²SCAN+rVV10 points that relax a cluster, with the search for lower states, in the DFT code, 2 runs (89 atoms): 392 to 797 s each on 16 vCPUs (AMD EPYC, Intel Xeon).", "r²SCAN+rVV10 points that relax a cluster, in the DFT code (89 atoms): 789 s on 8 vCPUs (AMD EPYC).", "RPBE points that relax a cluster, with the search for lower states (first steps chosen on PET-OMat-S v1.0.0, corrected to them), in the DFT code (89 atoms): 422 s on 16 vCPUs (AMD EPYC).", "PBEsol points that relax a cluster, with the search for lower states (first steps chosen on PET-OMat-S v1.0.0, corrected to them), in the DFT code (89 atoms): 418 s on 16 vCPUs (AMD EPYC 9755).", "r²SCAN+rVV10 single points of a cluster lifted off its slab, with the search for lower states, in the DFT code (5 atoms): 121 s on 8 vCPUs (Intel Xeon)."]}